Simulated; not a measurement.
{"material": "Fm-3m Co(111) on P-3m1 Ge₂Sb₂Te₅(0001)", "family": "metals on semiconductors and insulators", "design": {"substrate": "Ge2Sb2Te5", "film": "Co Fm-3m", "fit": 1}, "method": "One abrupt interface between two stoichiometric slabs in vacuum, at 0 K, with the film strained to the substrate. Indices are on the axes of each space group's standard setting. Each crystal was relaxed beforehand in r²SCAN+rVV10 in VASP. The learned potential PET-MAD ranked its faces and endings, and with D3 chose the arrangement, and but for magnetic metals and some other magnets set the film's thinning and inner displacements and each slab's far face, which DFT holds as they are. r²SCAN+rVV10 in our DFT code (PAW, 480 eV, dipole correction) relaxed up to 6 Å on each side of the interface, and the same atoms of each slab alone, for up to three pairs of endings. The values are those of the pair with the highest work of separation less the cost of its two cuts, which is the potential's less what the bare slabs gain in DFT. Band edges are those of the unstrained bulk crystals in HSE06, plus any spin–orbit shift from r²SCAN in VASP, lined up by the atoms' potentials in each slab's middle, and followed to the interface along any field there.", "check_against_measurements": {"summary": "The barriers were compared with published measurements on 249 pairs, whatever face was measured and with a pair's two barriers related by its measured gap, and were 0.45 eV off for electrons and 0.53 for holes (root mean square), with the largest misses on wide gaps. Their differences between two substrates under one metal beat predicting none, though for electrons only narrowly without the gaps of over 5 eV, but those between two metals on one substrate didn't: they were 0.44 eV off against 0.38, though 70% of those measured at 0.2 eV or more had the right sign. The works were compared with those of 62 pairs, mostly from liquid drops on ceramics or glass and then raised by 28% (the median by which the solid metals' calculated surface energies exceed their liquids' measured surface tensions), and were 0.76 J/m² too high on average, most of all on nitrides, SiC and diamond, and their differences were worse than predicting none (1.04 against 0.54 J/m²). The dipole is unchecked. Where two metals' barriers were calculated to differ by 0.65 eV or more, the measured difference was typically a third of that, so a ranking of metals is the calculation's, and may not hold in real contacts. The 25 electron barriers that were calculated at 0.6 eV or less, with 1.5 eV or more for holes, were 0.5 eV too low on average. About a fifth of the library was added after this comparison: most of its magnets, ordered alloys and semimetals, every crystal of over 24 atoms, and those with Pr, Nd or a noble gas. Eleven electron barriers with those metals, seven of them Cr's, were then 0.77 eV off, or 0.43 without Cr on BN, which was 2.2 eV too low. Three more were stopped unfinished.", "properties": {"electron barrier": {"bar": "missed, with an error in a change of substrate of 0.63 eV, against a bar of 0.40 and 1.31 for predicting no change", "least_change_taken_as_resolved": "0.65 eV"}, "hole barrier": {"bar": "missed, with an error in a change of substrate of 0.80 eV, against a bar of 0.40 and 1.71 for predicting no change", "least_change_taken_as_resolved": "0.8 eV"}}, "failed": {"a barrier's change between two metals on one substrate": "an error of 0.44 eV, against a bar of 0.40 and 0.38 for predicting no change", "work of separation": "an error in a change of 1.04 J/m², against a bar of 0.45 and 0.54 for predicting no change"}}, "known_limit": "Against measurements of liquid metals on crystals with a gap, this method's works of separation did worse than predicting no change. They are those of ideal, clean faces, and can be many times the measured ones, above all on diamond, SiC and nitrides.", "warnings": ["Spin–orbit coupling may close or invert Ge₂Sb₂Te₅'s gap, which these edges don't allow for, so they may be out by a few tenths of an eV.", "Ge₂Sb₂Te₅ is a small ordered cell, which stands for a crystal whose mixed atoms are usually disordered. Its gap and band edges may differ from a random one's by a few tenths of an eV.", "Nothing tests how far the two crystals would react in time, or whether this interface could be grown. Other faces, endings or oxygen contents can give very different values."], "caution": "Some of these results are doubtful; see the notes after them.", "substrate": {"formula": "Ge2Sb2Te5", "space_group": "P-3m1", "lattice_lengths_A": [4.243, 4.243, 17.33], "face": "(0001)", "cells_in_the_ending": 1, "outer_planes_before_relaxing": "Te, Sb at 1.7 Å", "on_the_relaxed_bare_face": "each element's outermost atom lies at a depth of 0.0 Å for Te, 1.7 Å for Sb and 5.4 Å for Ge", "hse06_gap_eV": 0.33, "r2scan_rvv10_gap_without_spin_orbit_coupling_eV": 0.37, "spin_orbit_coupling_included": true, "bare_ionisation_energy_eV": 4.68, "bare_electron_affinity_eV": 4.35}, "film": {"formula": "Co", "space_group": "Fm-3m", "lattice_lengths_A": [3.502, 3.502, 3.502], "face": "(111)", "cells_in_the_ending": 1, "outer_planes_before_relaxing": "Co, Co at 2.0 Å", "note": "The lattice lengths are the unstrained crystal's, and the bare levels the strained film's.", "bare_work_function_eV": 5.25}, "fit": "3 cells of Co(111) on 1 of Ge₂Sb₂Te₅(0001), with [11-2] along [11-20], in 15.6 Å² and 36 atoms; the film is strained by −1.1% and −1.1% in the plane and +1.2% along its normal", "values": {"electron_barrier_eV": -0.07, "hole_barrier_eV": 0.4, "work_of_separation_J_per_m2": 1.36, "shortest_distance_across_A": 2.63, "interface_dipole_eV": 0.97}, "standard_errors": {"electron_barrier_eV": 0.2, "hole_barrier_eV": 0.2, "interface_dipole_eV": 0.2}, "definitions": {"electron_barrier_eV": "The substrate's conduction edge less the Fermi level.", "hole_barrier_eV": "The Fermi level less the substrate's valence edge.", "work_of_separation_J_per_m2": "The energy to part the interface into two relaxed slabs, with the film still strained.", "shortest_distance_across_A": "The shortest distance between an atom of the substrate and one of the film.", "interface_dipole_eV": "How far joining raises the film's levels against the substrate's, from where a common vacuum level puts them.", "standard_errors": "Rough allowances for tied endings, a field in a slab, charge in r²SCAN's bands or a semimetal's gap on the k-mesh. They aren't statistical, and leave out the method's own error."}, "search": ["the learned potential PET-MAD, with D3's dispersion, relaxed 32 placings, and has a work of separation of 1.99 J/m² for this one", "Ge₂Sb₂Te₅ ends, before relaxing and in one cell of its face, in Te, Sb at 1.7 Å", "the potential has no spin, and was given Ni in place of Co", "in the search, ferromagnetic Co kept its bulk's structure throughout"], "other_endings": [], "bonding": "shortest distance across 2.63 Å (Co–Te, the film's atom first); contacts within 1.17 times their covalent radii and 0.7 Å of both atoms' shortest: Co–Te 19.2 per nm² at 2.63–2.64 Å", "structure": {"cell_A": [[4.243, 0.0, 0.0], [-2.122, 3.675, 0.0], [0.0, 0.0, 57.6]], "symbols": "Te Sb Te Ge Te Ge Te Sb Te Te Sb Te Ge Te Ge Te Sb Te Co Co Co Co Co Co Co Co Co Co Co Co Co Co Co Co Co Co", "substrate_atoms": 18, "positions_from_the_learned_potential_A": [[2.12, 1.23, 6.83], [0.01, 0.0, 8.53], [0.0, 2.45, 10.55], [2.12, 1.22, 12.21], [0.0, 0.0, 13.93], [0.0, 2.45, 15.65], [2.12, 1.22, 17.31], [0.0, 0.0, 19.34], [0.0, 2.45, 21.04], [2.12, 1.22, 24.15], [0.0, 0.0, 25.85], [0.0, 2.45, 27.88], [2.12, 1.22, 29.54], [0.0, 0.0, 31.26], [0.0, 2.45, 32.98], [2.12, 1.23, 34.68], [-0.0, 0.0, 36.61], [0.0, 2.45, 38.46], [1.42, 0.01, 50.77], [0.01, 2.46, 48.73], [2.84, 0.01, 46.68], [1.42, 0.01, 44.63], [0.01, 2.46, 42.59], [2.84, 0.01, 40.54], [-0.7, 1.23, 50.77], [0.01, 0.01, 48.73], [0.72, 1.23, 46.68], [-0.7, 1.23, 44.63], [0.01, 0.01, 42.59], [0.72, 1.23, 40.54], [1.42, 2.46, 50.77], [2.13, 1.23, 48.73], [-1.41, 2.46, 46.68], [1.42, 2.46, 44.63], [2.13, 1.23, 42.59], [-1.41, 2.46, 40.54]], "relaxed_positions_A": [[2.12, 1.23, 6.83], [0.01, 0.0, 8.53], [0.0, 2.45, 10.55], [2.12, 1.22, 12.21], [0.0, 0.0, 13.93], [0.0, 2.45, 15.65], [2.12, 1.22, 17.31], [0.0, 0.0, 19.34], [0.0, 2.45, 21.04], [2.12, 1.22, 24.15], [0.0, 0.0, 25.85], [0.0, 2.45, 27.88], [2.12, 1.22, 29.54], [0.0, 0.0, 31.26], [0.0, 2.45, 32.98], [2.14, 1.21, 34.63], [-0.02, 0.01, 36.58], [0.01, 2.44, 38.41], [1.43, 0.02, 50.75], [0.02, 2.47, 48.71], [2.84, 0.02, 46.66], [1.43, 0.01, 44.64], [0.01, 2.45, 42.59], [2.84, 0.02, 40.63], [-0.69, 1.24, 50.75], [0.02, 0.02, 48.71], [0.72, 1.24, 46.66], [-0.7, 1.24, 44.64], [0.01, 0.0, 42.61], [0.73, 1.22, 40.63], [1.43, 2.47, 50.75], [2.14, 1.24, 48.71], [-1.4, 2.47, 46.66], [1.42, 2.46, 44.64], [2.13, 1.23, 42.6], [-1.42, 2.46, 40.62]], "largest_force_eV_per_A": 0.037}, "notes_on_the_results": {"warnings": ["The Fermi level has reached r²SCAN's own conduction band, whose carriers hold it back, so the barriers are less sure. The edges are read just behind the relaxed atoms.", "A negative barrier's size isn't reliable, since the edges were corrected after the charge had settled, and the k-mesh misses the band's extremum. It means that there is little or no barrier, and that the other is about the gap."]}, "run_times": ["structure search with the learned potential PET-MAD and D3 (36 atoms): 66 s on 16 vCPUs (AMD EPYC).", "r²SCAN+rVV10 potentials and edges of a bulk crystal in our DFT code (9 atoms): 9 s on 16 vCPUs (AMD EPYC).", "HSE06 band edges of a bulk crystal in our DFT code (9 atoms): 17 s on 16 vCPUs (AMD EPYC).", "r²SCAN+rVV10 relaxation of a slab in our DFT code, 3 runs (18 to 36 atoms): 26 to 217 s each on 16 vCPUs (AMD EPYC).", "r²SCAN+rVV10 single point of a slab in our DFT code, 3 runs (18 to 36 atoms): 55 to 450 s each on 16 vCPUs (AMD EPYC)."]}